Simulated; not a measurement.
{"reaction": "Al(CH3CH(CH3)O)(CH3)2 + F → Al(CH3CH(CH3)O)(CH2)(CH3) + HF", "what": "Abstraction in the gas: F takes H from C.", "abbreviations": {"CH3CH(CH3)O": "isopropoxide"}, "about": "One reaction of two uncharged molecules in the gas. The first is a precursor for atomic layer or chemical vapour deposition, a fragment of one or the product of its earlier exchanges, and the other a co-reactant, etchant, by-product or radical that it may meet. Such reactions run where doses overlap, and are only analogues of those on a surface. The reaction was listed by rule, so the same pair may react faster in another way, and its molecules may never have been made. Each is taken as a monomer, though some, such as BH3 and many of Al's, dimerise. Formulas show which atoms are joined, and no multiple bonds.", "method": {"program": "PySCF 2.15.1, in Gaussian basis sets with density fitting. Elements beyond Kr have scalar-relativistic core potentials, and lighter ones no relativity.", "search": "The learned potential OrbMol-v2 searched each molecule's shapes, conformers and spins. It sought the path from random guesses with the bonds half made, and by drawing the free molecules together, and followed each saddle down on both sides. Isomers of one complex are taken to interconvert freely.", "structures": "The lowest few forms of each molecule and the lowest path's saddles were relaxed in ωB97X-D3(BJ), in def2-TZVP with def2-SVP on C and H. So were that path's intermediates, and the reactants' complex and the deepest one where the potential binds them by over 34 kJ/mol, in one whole spin. That functional also gave the harmonic vibrations (by finite differences), the dipoles, the Mayer bond orders and the Hirshfeld charges, whose free atoms are spherical, spin-restricted Hartree–Fock ones.", "energies": "Single points on those structures in def2-TZVPD, with no counterpoise correction. ωB97M-V is the main method, and each molecule has the spin that is lowest in it. Open shells are unrestricted, and so is a singlet saddle, pair's complex or molecule with a partly filled d shell, where ωB97X-D3(BJ) finds that lower. Those states were tested for stability only in that functional, from which the others start. The d⁰ molecules of Cr, Ru and Os were tested too, unless a doubt says otherwise, but are taken as open shells only where all four functionals prefer that by 8 kJ/mol or more, since exact exchange favours it. Other singlet molecules are restricted and untested. r²SCAN has no exact exchange, and usually puts barriers too low. Spin–orbit coupling is left out, but for the levels of free O, OH and halogen atoms, which are from separate first-order PBE0 runs in our DFT code.", "CCSD(T)": "On restricted Hartree–Fock orbitals with a frozen core, in def2-TZVPP, plus MP2's change on going to def2-QZVPP. It isn't extrapolated to a complete basis. Transition metals' outer s and p shells, and the d shells of Ga to Br and In to I, are correlated in these valence bases with no counterpoise correction, which overbinds their saddles and complexes (by up to 26 kJ/mol, or 39%, in a few tests in MP2).", "thermal_terms": "Ideal gases at 1 bar, of rigid rotors with unscaled harmonic vibrations, each in one conformer. The entropy of modes under about 100 cm⁻¹ is damped by Grimme's formula. All the methods share these terms.", "rates": "Transition-state theory from the free reactants over each saddle, with Eckart's tunnelling. That is in series with their meeting, as hard spheres 5 Å across, and with the products' parting, by detailed balance with such a meeting (or for a single product, with its falling apart at kT/h). They're forward rates, in the limit of high pressure, with any complex in a steady state. An error of 10 kJ/mol changes one eightfold at 300 °C. The shared entropies' error can be tenfold too, and isn't in the spread."}, "known_errors": ["Against measurements on small molecules, ωB97M-V missed three of our five marks. Its reaction enthalpies are off by 7 kJ/mol on average (8%) in 27 cases with no transition metal, which passed, and by 20 (24%) in 14 with one, which missed. Its 16 rates of abstraction are off threefold on average, which passed. Its 12 other rates are off twentyfold, and their changes between like cases by 106%, which missed. The worst are its only two of transition metals: Ti(NMe2)4 with NH3 is ten million times too slow, for no known reason, and Fe(CO)4 with H2, which changes spin, 20,000 times too fast. Its 20 activation energies are off by 7 kJ/mol (42%), which missed. In that order CCSD(T), which lacks that Ti case, is off by 6%, 16%, elevenfold, eightfold and 21%. Four more cases have no calculated rate. Nearly all the rates are of silanes and germanes, and none is of Mo, W, Ru, Rh or Ir, nor of an exchange between centres, a silylation, an addition to an oxo or a transfer of O.", "In 47 random cases with a rate, most of them small, a separate search from other random starts gave one over ten times higher in 1 (2%), by 300,000 times, and over ten times lower in 2.", "DFT refines only the potential's lowest saddle for a stage, unless that fails. "], "molecules": {"Al(CH3CH(CH3)O)(CH3)2": {"spin": "singlet", "reacting_bonds": ["C–H 1.10 Å, order 0.93"], "charges_e": ["Al +0.61", "C -0.31"], "dipole_D": 0.99, "symmetry_number": 1}, "F": {"spin": "doublet", "dipole_D": 0.0, "symmetry_number": 1}, "Al(CH3CH(CH3)O)(CH2)(CH3)": {"spin": "doublet", "charges_e": ["Al +0.58"], "dipole_D": 1.12, "symmetry_number": 1}, "HF": {"spin": "singlet", "reacting_bonds": ["F–H 0.93 Å, order 0.97"], "charges_e": ["F -0.22"], "dipole_D": 1.9, "symmetry_number": 1}}, "reaction_enthalpy_at_298_K_kJ_mol": {"ωB97M-V": -146.1, "PW6B95-D3(BJ)": -145.8, "PBE0-D3(BJ)": -146.2, "r²SCAN-D4": -157.9, "CCSD(T)": -154.4, "range": "12.1 kJ/mol, 8% of their mean size", "signs": "agree"}, "of_which_zero_point_kJ_mol": -8.6, "reaction_entropy_at_298_K_J_mol_K": 12.0, "ωB97M-V_reaction_free_energy_at_1_bar_kJ_mol": {"100 °C": -150.9, "200 °C": -152.7, "300 °C": -154.5, "400 °C": -156.4}, "paths": [{"whole_spin": "doublet", "tries": 224, "path": "The lowest found. A lower one may exist.", "stages": [{"imaginary_mode_cm-1": "144i", "enthalpy_over_the_free_reactants_at_298_K_kJ_mol": {"ωB97M-V": -177.8, "PW6B95-D3(BJ)": -178.6, "PBE0-D3(BJ)": -182.4, "r²SCAN-D4": -203.1, "range": "25.3 kJ/mol, 14% of their mean size", "signs": "agree"}, "of_which_zero_point_kJ_mol": -5.2, "entropy_at_298_K_J_mol_K": -141.8, "parting": ["C–H 1.71 Å, order 0.25"], "forming": ["F–H 1.01 Å, order 0.70"], "other_bonds_between_the_two": ["Al–F 2.05 Å, order 0.38"], "charge_on_the_first_reactants_atoms_e": 0.11, "spin_on_them": 0.95, "structure_Å": "Al 0.00 0.00 0.00; C -0.56 -1.86 0.53; H -0.28 -2.76 -0.04; H -1.78 -0.93 -0.23; H -0.85 -2.14 1.55; C 0.14 1.39 1.35; H 0.05 2.39 0.89; H 1.12 1.35 1.86; H -0.64 1.29 2.12; C 0.97 -0.03 -3.81; H 0.99 -0.71 -4.69; H 0.07 0.59 -3.88; H 1.85 0.63 -3.86; C 0.98 -0.83 -2.51; H 0.08 -1.48 -2.50; C 2.22 -1.71 -2.39; H 3.13 -1.09 -2.39; H 2.19 -2.28 -1.44; H 2.28 -2.43 -3.22; O 0.93 0.08 -1.42; F -1.95 -0.01 -0.63"}], "lowest_complexes_found": [{"what": "the reactants' complex", "enthalpy_over_the_free_reactants_at_298_K_kJ_mol": {"ωB97M-V": -340.4, "PW6B95-D3(BJ)": -349.4, "PBE0-D3(BJ)": -340.7, "r²SCAN-D4": -369.1, "range": "28.7 kJ/mol, 8% of their mean size", "signs": "agree"}, "entropy_at_298_K_J_mol_K": -125.0, "parting": ["C–H 1.09 Å, order 0.94"], "forming": ["F–H 2.93 Å, order 0.00"], "other_bonds_between_the_two": ["Al–F 1.67 Å, order 1.03"], "charge_on_the_first_reactants_atoms_e": 0.32, "spin_on_them": 0.98}]}], "rates": {"°C": [100, 200, 300, 400], "log10_rate_constant_cm3_per_molecule_and_s": {"ωB97M-V": [-9.3, -9.2, -9.2, -9.1], "PW6B95-D3(BJ)": [-9.3, -9.2, -9.2, -9.1], "PBE0-D3(BJ)": [-9.3, -9.2, -9.2, -9.1], "r²SCAN-D4": [-9.3, -9.2, -9.2, -9.1], "range": [0.0, 0.0, 0.0, 0.0]}, "ωB97M-V_log10_chance_per_collision": [0.0, 0.0, 0.0, 0.0], "ωB97M-V_limited_at_300_°C_by": "the reactants' meeting, so this is only a ceiling, and the need to line up can make the real rate far lower", "ωB97M-V_tunnelling_factor_at_the_highest_saddle": [1.0, 1.0, 1.0, 1.0]}, "doubts": ["Some of these results are doubtful; see the notes after them."], "notes_on_the_results": {"doubts": ["Its highest saddle lies below the free reactants in electronic energy, where transition-state theory overstates the rate. No barrier was sought on the way into the complex before it.", "At 100 °C and 1 bar a complex's free energy in ωB97M-V is 143 kJ/mol under both the free reactants' and the products'. So once collisions have cooled it the pair can be held there, and the products may come far more slowly than this rate, which counts only free reactants."]}, "run_times": ["search over shapes, conformers and spins, with the learned potential OrbMol-v2, 3 runs (2 to 20 atoms): 12 to 78 s each on 4 vCPUs (AMD EPYC).", "ωB97X-D3(BJ) relaxations and vibrations, and single points in four functionals, in PySCF, 2 runs (19 to 20 atoms): 726 to 1,103 s each on 8 vCPUs (AMD EPYC).", "ωB97X-D3(BJ) relaxations and vibrations, and single points in four functionals, in PySCF, 2 runs (1 to 2 atoms): 7 to 10 s each on 4 vCPUs (AMD EPYC, Intel Xeon).", "search for a reaction's path, with the learned potential OrbMol-v2, 2 runs (21 atoms): 423 to 511 s each on 16 vCPUs (AMD EPYC, Intel Xeon).", "ωB97X-D3(BJ) saddle search and vibrations, and single points in four functionals, in PySCF (21 atoms): 1,737 s on 8 vCPUs (AMD EPYC).", "ωB97X-D3(BJ) relaxation of a complex, its vibrations, and single points in four functionals, in PySCF (21 atoms): 1,975 s on 8 vCPUs (AMD EPYC).", "CCSD(T) in a triple-zeta basis, and MP2 in that and a quadruple-zeta one, in PySCF (20 atoms): 2,099 s on 16 vCPUs (Intel Xeon).", "CCSD(T) in a triple-zeta basis, and MP2 in that and a quadruple-zeta one, in PySCF, 2 runs (1 to 2 atoms): 4 to 5 s each on 4 vCPUs (AMD EPYC, Intel Xeon).", "CCSD(T) in a triple-zeta basis, and MP2 in that and a quadruple-zeta one, in PySCF (19 atoms): 11,854 s on 32 vCPUs (Intel Xeon)."]}